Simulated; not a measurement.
{"series": "Wet etching of Si(CH₃)(OH)₂–OSiH₃ by HF", "what_changes": "the number of explicit waters", "about": "These values are gathered from the members' own records, and the series may have further members that aren't given here. A pair of members is compared in the methods that have both. The methods disagree on it if two put it in opposite orders, each by more than any stated margin, and it's otherwise too close to tell if one is within that margin. Signs are counted likewise. A percentage is null where the mean size is within the margin. Agreement between methods doesn't show that they're right.", "quantities": [{"quantity": "the free-energy barrier at 25 °C, in kJ/mol, as the largest rise from the separate reactants, their complex or an intermediate", "methods_and_checks": ["Each cluster is a free molecule, whose name gives the bond that breaks after a dash, or as atoms 1 and 2 of its SMILES, and one step's rate isn't a film's etch rate. The functionals' values are def2-TZVPD single points by PySCF 2.15.1, in SMD water unless another continuum is named, on B3LYP-D4's structures, which a learned potential proposed, and with B3LYP-D4's vibrations. Any CCSD(T) is Psi4 1.11's DLPNO, with MP2's correction to the basis limit and ωB97M-V's solvation. The separate reactants are the cluster alone, and the etchant with its waters, each at 1 mol/L but for water, which is pure. Every method's barrier is along the path whose top is the lowest found by ωB97M-V, though it may start from a minimum beside that path, and every method's highest free energy is on that same path, which needn't be the lowest by the other methods. These calculations missed their check against measurements. ωB97M-V's barriers are 13 kJ/mol (17%) off on average for molecules in water, and order 49 of 53 clearly different pairs rightly, but its differences are about as far off as the measured ones are large. Against films' etch rates it's 27 kJ/mol (30%) off for Si, Ge and their compounds, and 44 (54%) too low for metals' oxides. It orders only 24 of 35 clear pairs of films rightly, and wrongly makes nitride faster than silica in dilute HF, and Ge slower than Si in H₂O₂."], "members": [{"member": "no further water molecules", "note": "Associative.", "ωB97M-V": 96.6, "PBE0-D3(BJ)": 99.0, "r²SCAN-D4": 91.8, "LC-ωPBE-D3(BJ)": 98.8, "CCSD(T)": 108.1, "ωB97M-V in C-PCM": 102.0}, {"member": "1 further water molecule", "note": "Associative.", "ωB97M-V": 86.2, "PBE0-D3(BJ)": 88.9, "r²SCAN-D4": 77.7, "LC-ωPBE-D3(BJ)": 90.9, "CCSD(T)": 94.9, "ωB97M-V in C-PCM": 92.9}, {"member": "2 further water molecules", "note": "Associative.", "ωB97M-V": 69.6, "PBE0-D3(BJ)": 69.1, "r²SCAN-D4": 56.8, "LC-ωPBE-D3(BJ)": 73.4, "CCSD(T)": 79.6, "ωB97M-V in C-PCM": 81.2}, {"member": "3 further water molecules", "note": "Associative.", "ωB97M-V": 71.5, "PBE0-D3(BJ)": 73.4, "r²SCAN-D4": 64.2, "LC-ωPBE-D3(BJ)": 76.1, "CCSD(T)": 80.8, "ωB97M-V in C-PCM": 76.5}, {"member": "4 further water molecules", "note": "Associative.", "ωB97M-V": 66.7, "PBE0-D3(BJ)": 68.1, "r²SCAN-D4": 59.4, "LC-ωPBE-D3(BJ)": 71.2, "ωB97M-V in C-PCM": 70.9}, {"member": "6 further water molecules", "note": "Associative.", "ωB97M-V": 62.3, "PBE0-D3(BJ)": 62.3, "r²SCAN-D4": 54.6, "LC-ωPBE-D3(BJ)": 65.2, "ωB97M-V in C-PCM": 68.0}], "agreement": {"margin": 4.0, "all methods": {"on_each_member's_sign": {"agree": 6, "disagree": 0}, "on_each_pair's_order": {"agree": 11, "disagree": 1, "too_close_to_tell": 3}}, "PBE0-D3(BJ) against ωB97M-V": {"on_each_member's_sign": {"agree": 6, "disagree": 0}, "on_each_pair's_order": {"agree": 13, "disagree": 0, "too_close_to_tell": 2}, "mean_difference": 1.32, "mean_absolute_difference_as_percent_of_the_mean_size": 2.0, "mean_absolute_difference_in_changes_between_members_as_percent_of_their_mean_size": 10.2}, "r²SCAN-D4 against ωB97M-V": {"on_each_member's_sign": {"agree": 6, "disagree": 0}, "on_each_pair's_order": {"agree": 12, "disagree": 0, "too_close_to_tell": 3}, "mean_difference": -8.07, "mean_absolute_difference_as_percent_of_the_mean_size": 10.7, "mean_absolute_difference_in_changes_between_members_as_percent_of_their_mean_size": 19.0}, "LC-ωPBE-D3(BJ) against ωB97M-V": {"on_each_member's_sign": {"agree": 6, "disagree": 0}, "on_each_pair's_order": {"agree": 13, "disagree": 0, "too_close_to_tell": 2}, "mean_difference": 3.78, "mean_absolute_difference_as_percent_of_the_mean_size": 5.0, "mean_absolute_difference_in_changes_between_members_as_percent_of_their_mean_size": 7.9}, "ωB97M-V in C-PCM against ωB97M-V": {"on_each_member's_sign": {"agree": 6, "disagree": 0}, "on_each_pair's_order": {"agree": 12, "disagree": 0, "too_close_to_tell": 3}, "mean_difference": 6.43, "mean_absolute_difference_as_percent_of_the_mean_size": 8.5, "mean_absolute_difference_in_changes_between_members_as_percent_of_their_mean_size": 18.3}, "CCSD(T) against ωB97M-V": {"on_each_member's_sign": {"agree": 4, "disagree": 0}, "on_each_pair's_order": {"agree": 5, "disagree": 0, "too_close_to_tell": 1}, "mean_difference": 9.88, "mean_absolute_difference_as_percent_of_the_mean_size": 12.2, "mean_absolute_difference_in_changes_between_members_as_percent_of_their_mean_size": 9.5}}}, {"quantity": "the path's highest free energy above the separate reactants at 25 °C, in kJ/mol", "methods_and_checks": ["Each cluster is a free molecule, whose name gives the bond that breaks after a dash, or as atoms 1 and 2 of its SMILES, and one step's rate isn't a film's etch rate. The functionals' values are def2-TZVPD single points by PySCF 2.15.1, in SMD water unless another continuum is named, on B3LYP-D4's structures, which a learned potential proposed, and with B3LYP-D4's vibrations. Any CCSD(T) is Psi4 1.11's DLPNO, with MP2's correction to the basis limit and ωB97M-V's solvation. The separate reactants are the cluster alone, and the etchant with its waters, each at 1 mol/L but for water, which is pure. Every method's barrier is along the path whose top is the lowest found by ωB97M-V, though it may start from a minimum beside that path, and every method's highest free energy is on that same path, which needn't be the lowest by the other methods. These calculations missed their check against measurements. ωB97M-V's barriers are 13 kJ/mol (17%) off on average for molecules in water, and order 49 of 53 clearly different pairs rightly, but its differences are about as far off as the measured ones are large. Against films' etch rates it's 27 kJ/mol (30%) off for Si, Ge and their compounds, and 44 (54%) too low for metals' oxides. It orders only 24 of 35 clear pairs of films rightly, and wrongly makes nitride faster than silica in dilute HF, and Ge slower than Si in H₂O₂."], "members": [{"member": "no further water molecules", "ωB97M-V": 96.6, "PBE0-D3(BJ)": 99.0, "r²SCAN-D4": 91.7, "LC-ωPBE-D3(BJ)": 98.8, "CCSD(T)": 108.1, "ωB97M-V in C-PCM": 102.0}, {"member": "1 further water molecule", "ωB97M-V": 86.2, "PBE0-D3(BJ)": 88.9, "r²SCAN-D4": 77.7, "LC-ωPBE-D3(BJ)": 90.9, "CCSD(T)": 94.9, "ωB97M-V in C-PCM": 92.9}, {"member": "2 further water molecules", "ωB97M-V": 69.6, "PBE0-D3(BJ)": 69.1, "r²SCAN-D4": 56.8, "LC-ωPBE-D3(BJ)": 73.4, "CCSD(T)": 79.6, "ωB97M-V in C-PCM": 81.2}, {"member": "3 further water molecules", "ωB97M-V": 71.5, "PBE0-D3(BJ)": 73.4, "r²SCAN-D4": 64.2, "LC-ωPBE-D3(BJ)": 76.1, "CCSD(T)": 80.8, "ωB97M-V in C-PCM": 76.5}, {"member": "4 further water molecules", "ωB97M-V": 66.7, "PBE0-D3(BJ)": 68.1, "r²SCAN-D4": 59.4, "LC-ωPBE-D3(BJ)": 71.2, "ωB97M-V in C-PCM": 70.9}, {"member": "6 further water molecules", "ωB97M-V": 62.3, "PBE0-D3(BJ)": 62.3, "r²SCAN-D4": 54.6, "LC-ωPBE-D3(BJ)": 65.2, "ωB97M-V in C-PCM": 68.0}], "agreement": {"margin": 4.0, "all methods": {"on_each_member's_sign": {"agree": 6, "disagree": 0}, "on_each_pair's_order": {"agree": 11, "disagree": 1, "too_close_to_tell": 3}}, "PBE0-D3(BJ) against ωB97M-V": {"on_each_member's_sign": {"agree": 6, "disagree": 0}, "on_each_pair's_order": {"agree": 13, "disagree": 0, "too_close_to_tell": 2}, "mean_difference": 1.32, "mean_absolute_difference_as_percent_of_the_mean_size": 2.0, "mean_absolute_difference_in_changes_between_members_as_percent_of_their_mean_size": 10.2}, "r²SCAN-D4 against ωB97M-V": {"on_each_member's_sign": {"agree": 6, "disagree": 0}, "on_each_pair's_order": {"agree": 12, "disagree": 0, "too_close_to_tell": 3}, "mean_difference": -8.08, "mean_absolute_difference_as_percent_of_the_mean_size": 10.7, "mean_absolute_difference_in_changes_between_members_as_percent_of_their_mean_size": 18.8}, "LC-ωPBE-D3(BJ) against ωB97M-V": {"on_each_member's_sign": {"agree": 6, "disagree": 0}, "on_each_pair's_order": {"agree": 13, "disagree": 0, "too_close_to_tell": 2}, "mean_difference": 3.78, "mean_absolute_difference_as_percent_of_the_mean_size": 5.0, "mean_absolute_difference_in_changes_between_members_as_percent_of_their_mean_size": 7.9}, "ωB97M-V in C-PCM against ωB97M-V": {"on_each_member's_sign": {"agree": 6, "disagree": 0}, "on_each_pair's_order": {"agree": 12, "disagree": 0, "too_close_to_tell": 3}, "mean_difference": 6.43, "mean_absolute_difference_as_percent_of_the_mean_size": 8.5, "mean_absolute_difference_in_changes_between_members_as_percent_of_their_mean_size": 18.3}, "CCSD(T) against ωB97M-V": {"on_each_member's_sign": {"agree": 4, "disagree": 0}, "on_each_pair's_order": {"agree": 5, "disagree": 0, "too_close_to_tell": 1}, "mean_difference": 9.88, "mean_absolute_difference_as_percent_of_the_mean_size": 12.2, "mean_absolute_difference_in_changes_between_members_as_percent_of_their_mean_size": 9.5}}}]}